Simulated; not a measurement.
{"formula": "CsHg5Br11", "space_group": "C2/m", "property": "Bader charges", "method": {"name": "r²SCAN+rVV10, with Bader's analysis of the density", "program": "our DFT code", "known_error": "In our tests on over 100 crystals, our DFT code's and VASP's mean charges of an element differed by 0.01 e in the median, and by about 0.3 e at most, in perchlorates, where our DFT code's match a calculation with all the electrons."}, "notes": ["Sites are numbered by element in the order of the structure's list, and are given only where an element's atoms differ by 0.05 e or more.", "A Bader charge is not an oxidation state: in a salt it's usually smaller, and in an alloy it also counts how the atoms share the space.", "Our own script averages the atoms' charges, and gives any maximum of the density on a bond between two like atoms of a non-metal or metalloid to those atoms.", "The values leave out spin–orbit coupling.", "The remaining notes are on the crystal's structure and ground state.", "The gap of a halide in r²SCAN+rVV10 is typically 25 to 35% too narrow, by our tests."], "values": {"mean_charges_e": {"Cs": 0.85, "Hg": 0.71, "Br": -0.4}, "charges_of_unlike_sites_e": {"Br1": -0.64, "Br2": -0.37, "Br3": -0.39, "Br4": -0.37}, "mean_basin_volumes_Å3": {"Cs": 36.9, "Hg": 23.9, "Br": 35.3}}, "structure": {"cell": {"a": 12.133, "b": 14.92, "c": 6.91, "beta": 118.96}, "sites": [["Cs", "2a", 0, 0, 0], ["Hg", "2b", 0, 0.5, 0], ["Hg", "8j", 0.1857, 0.1663, 0.6821], ["Br", "2c", 0, 0, 0.5], ["Br", "4i", 0.3522, 0, 0.5992], ["Br", "8j", 0.0758, 0.2226, 0.2974], ["Br", "8j", 0.2017, 0.3761, 0.9244]], "relaxed_in": "r²SCAN+rVV10", "starting_structure": "a guess, made by putting other elements into another crystal's structure, and relaxing or resizing it with learned potentials"}, "ground_state": {"method": "r²SCAN+rVV10", "program": "our DFT code", "energy_above_hull_meV_per_atom": 0, "magnetic_order": "none"}, "run_times": {"this_property": ["Our DFT code, r²SCAN+rVV10 single point with Bader charges (17 atoms, 72 k-points): 17 s on 16 vCPUs (Intel Xeon)."]}}